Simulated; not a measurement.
{"series": "Adsorption of the radicals CH3, NH2, OH and F on α-quartz SiO₂(0001) with 9.7 F per nm²", "what_changes": "the element", "about": "These values are gathered from the members' own records, and the series may have further members that aren't given here. A pair of members is compared in the methods that have both. The methods disagree on it if two put it in opposite orders, each by more than any stated margin, and it's otherwise too close to tell if one is within that margin. Signs are counted likewise. A percentage is null where the mean size is within the margin. Agreement between methods doesn't show that they're right.", "quantities": [{"quantity": "adsorption energy, in eV", "methods_and_checks": ["Plane-wave PAW DFT, with one adsorbate in a periodic slab's cell. A learned potential proposed the poses, r²SCAN+rVV10 relaxed the best, and the other functionals took its lowest structure, which they relaxed again on metals and left as it was elsewhere, so another form may be lower in them. Each value is for the lowest structure found in which the adsorbate stays whole, counted from the clean slab and the free adsorbate, and is negative for binding. A member that reacted in every start, or in effect in its lowest structure, is missing. Reactions weren't searched for and no barrier was calculated, so a member with no remark on a lower product may be only metastable too. Members can also differ in their cell, as each one's coverage shows, and unlike surfaces in their slab's thickness and in how fully they're ended."], "members": [{"member": "NH2", "note": "0.7 per nm²; N bonded to the surface's Si at 2.00 Å, hydrogen-bonded; its class is unchecked against measurements", "r²SCAN+rVV10": -0.46, "rev-vdW-DF2": -0.43, "RPBE-D3": -0.27, "HSE06-D3": -0.37, "ωB97M-V": -0.37}, {"member": "OH", "note": "0.7 per nm²; hydrogen-bonded; its class is unchecked against measurements", "r²SCAN+rVV10": -0.29, "rev-vdW-DF2": -0.22, "RPBE-D3": -0.15, "HSE06-D3": -0.19, "ωB97M-V": -0.23}, {"member": "F", "note": "0.7 per nm²; F bonded to the surface's Si at 1.56 Å, with 1 Si–O bond of the slab opened; its class is unchecked against measurements", "r²SCAN+rVV10": -0.95, "rev-vdW-DF2": -1.05, "RPBE-D3": -0.92, "HSE06-D3": -0.68, "ωB97M-V": -0.74}], "agreement": {"margin": 0.05, "all methods": {"on_each_member's_sign": {"agree": 3, "disagree": 0}, "on_each_pair's_order": {"agree": 3, "disagree": 0}}, "rev-vdW-DF2 against r²SCAN+rVV10": {"on_each_member's_sign": {"agree": 3, "disagree": 0}, "on_each_pair's_order": {"agree": 3, "disagree": 0}, "mean_difference": 0.0, "mean_absolute_difference_as_percent_of_the_mean_size": 11.8, "mean_absolute_difference_in_changes_between_members_as_percent_of_their_mean_size": 25.8}, "RPBE-D3 against r²SCAN+rVV10": {"on_each_member's_sign": {"agree": 3, "disagree": 0}, "on_each_pair's_order": {"agree": 3, "disagree": 0}, "mean_difference": 0.12, "mean_absolute_difference_as_percent_of_the_mean_size": 21.2, "mean_absolute_difference_in_changes_between_members_as_percent_of_their_mean_size": 24.2}, "HSE06-D3 against r²SCAN+rVV10": {"on_each_member's_sign": {"agree": 3, "disagree": 0}, "on_each_pair's_order": {"agree": 3, "disagree": 0}, "mean_difference": 0.153, "mean_absolute_difference_as_percent_of_the_mean_size": 27.1, "mean_absolute_difference_in_changes_between_members_as_percent_of_their_mean_size": 27.3}, "ωB97M-V against r²SCAN+rVV10": {"on_each_member's_sign": {"agree": 3, "disagree": 0}, "on_each_pair's_order": {"agree": 3, "disagree": 0}, "mean_difference": 0.12, "mean_absolute_difference_as_percent_of_the_mean_size": 21.2, "mean_absolute_difference_in_changes_between_members_as_percent_of_their_mean_size": 22.7}}}]}